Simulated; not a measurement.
{"series": "Ordered monolayers: R = benzyl; bare monoclinic HfO₂(001); 2.53 molecules per nm²", "what_changes": "the head", "about": "These values are gathered from the members' own records, and the series may have further members that aren't given here. A pair of members is compared in the methods that have both. The methods disagree on it if two put it in opposite orders, each by more than any stated margin, and it's otherwise too close to tell if one is within that margin. Signs are counted likewise. A percentage is null where the mean size is within the margin. Agreement between methods doesn't show that they're right.", "quantities": [{"quantity": "the energy of the equation, per molecule, in eV", "methods_and_checks": ["Plane-wave PAW DFT in VASP 6.6.1, at 0 K with no vibrations. rev-vdW-DF2 relaxed the structures, and r²SCAN+rVV10, optB88-vdW and BEEF-vdW are single points on those. These calculations missed our marks against measured monolayers, as their changes of work function are off by 69 to 87%, mostly too negative, and their energies are unchecked. A second, harder search of 55 random layers found a packing over 0.1 eV lower for 3 of them, by up to 0.3 eV (16%). It moved their changes of work function, which depend strongly on the packing, by about 0.14 eV (12%) on average, and by up to 1.6 eV."], "members": [{"member": "R–COOH → RCOO* + H*", "note": "One of the face's O has moved by 2.1 Å under the layer, and the values include that change of the face.", "rev-vdW-DF2": -2.95, "r²SCAN+rVV10": -3.31, "optB88-vdW": -3.23, "BEEF-vdW": -2.36}, {"member": "R–PO(OH)₂ → RPO₃H* + H*", "note": "Protons moved as it relaxed. In each cell the molecules have given 4 to the face, where by the equation they give 2. The values are of the relaxed structure. One of the face's O has moved by 2.7 Å under the layer, and the values include that change of the face.", "rev-vdW-DF2": -4.07, "r²SCAN+rVV10": -4.57, "optB88-vdW": -4.38, "BEEF-vdW": -3.19}, {"member": "R–SH → RS* + H*", "note": "One of the face's O has moved by 1.9 Å under the layer, and the values include that change of the face.", "rev-vdW-DF2": -1.89, "r²SCAN+rVV10": -2.13, "optB88-vdW": -2.11, "BEEF-vdW": -1.5}], "agreement": {"margin": 0.1, "all methods": {"on_each_member's_sign": {"agree": 3, "disagree": 0}, "on_each_pair's_order": {"agree": 3, "disagree": 0}}, "r²SCAN+rVV10 against rev-vdW-DF2": {"on_each_member's_sign": {"agree": 3, "disagree": 0}, "on_each_pair's_order": {"agree": 3, "disagree": 0}, "mean_difference": -0.367, "mean_absolute_difference_as_percent_of_the_mean_size": 12.3, "mean_absolute_difference_in_changes_between_members_as_percent_of_their_mean_size": 11.9}, "optB88-vdW against rev-vdW-DF2": {"on_each_member's_sign": {"agree": 3, "disagree": 0}, "on_each_pair's_order": {"agree": 3, "disagree": 0}, "mean_difference": -0.27, "mean_absolute_difference_as_percent_of_the_mean_size": 9.1, "mean_absolute_difference_in_changes_between_members_as_percent_of_their_mean_size": 4.1}, "BEEF-vdW against rev-vdW-DF2": {"on_each_member's_sign": {"agree": 3, "disagree": 0}, "on_each_pair's_order": {"agree": 3, "disagree": 0}, "mean_difference": 0.62, "mean_absolute_difference_as_percent_of_the_mean_size": 20.9, "mean_absolute_difference_in_changes_between_members_as_percent_of_their_mean_size": 22.5}}}, {"quantity": "the change of work function, in eV", "methods_and_checks": ["Plane-wave PAW DFT in VASP 6.6.1, at 0 K with no vibrations. rev-vdW-DF2 relaxed the structures, and r²SCAN+rVV10, optB88-vdW and BEEF-vdW are single points on those. These calculations missed our marks against measured monolayers, as their changes of work function are off by 69 to 87%, mostly too negative, and their energies are unchecked. A second, harder search of 55 random layers found a packing over 0.1 eV lower for 3 of them, by up to 0.3 eV (16%). It moved their changes of work function, which depend strongly on the packing, by about 0.14 eV (12%) on average, and by up to 1.6 eV."], "members": [{"member": "R–COOH → RCOO* + H*", "note": "One of the face's O has moved by 2.1 Å under the layer, and the values include that change of the face.", "rev-vdW-DF2": -1.83, "r²SCAN+rVV10": -1.86, "optB88-vdW": -1.84, "BEEF-vdW": -1.79}, {"member": "R–PO(OH)₂ → RPO₃H* + H*", "note": "Protons moved as it relaxed. In each cell the molecules have given 4 to the face, where by the equation they give 2. The values are of the relaxed structure. One of the face's O has moved by 2.7 Å under the layer, and the values include that change of the face.", "rev-vdW-DF2": -2.16, "r²SCAN+rVV10": -2.17, "optB88-vdW": -2.17, "BEEF-vdW": -2.1}, {"member": "R–SH → RS* + H*", "note": "One of the face's O has moved by 1.9 Å under the layer, and the values include that change of the face.", "rev-vdW-DF2": -0.93, "r²SCAN+rVV10": -0.91, "optB88-vdW": -0.92, "BEEF-vdW": -0.86}], "agreement": {"margin": 0.3, "all methods": {"on_each_member's_sign": {"agree": 3, "disagree": 0}, "on_each_pair's_order": {"agree": 3, "disagree": 0}}, "r²SCAN+rVV10 against rev-vdW-DF2": {"on_each_member's_sign": {"agree": 3, "disagree": 0}, "on_each_pair's_order": {"agree": 3, "disagree": 0}, "mean_difference": -0.00667, "mean_absolute_difference_as_percent_of_the_mean_size": 1.2, "mean_absolute_difference_in_changes_between_members_as_percent_of_their_mean_size": 4.1}, "optB88-vdW against rev-vdW-DF2": {"on_each_member's_sign": {"agree": 3, "disagree": 0}, "on_each_pair's_order": {"agree": 3, "disagree": 0}, "mean_difference": -0.00333, "mean_absolute_difference_as_percent_of_the_mean_size": 0.6, "mean_absolute_difference_in_changes_between_members_as_percent_of_their_mean_size": 1.6}, "BEEF-vdW against rev-vdW-DF2": {"on_each_member's_sign": {"agree": 3, "disagree": 0}, "on_each_pair's_order": {"agree": 3, "disagree": 0}, "mean_difference": 0.0567, "mean_absolute_difference_as_percent_of_the_mean_size": 3.5, "mean_absolute_difference_in_changes_between_members_as_percent_of_their_mean_size": 2.4}}}]}